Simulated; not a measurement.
{"formula": "Ti5NbAl6", "space_group": "Immm", "property": "orbital make-up of the electronic states", "method": {"name": "r²SCAN, with Löwdin's projections of the states", "program": "our DFT code", "known_error": "In our tests on 61 crystals, our DFT code and VASP agreed within 0.05 eV on a centre and 1 point on a share nine times in ten, but another choice of orbitals often changes a share by 10 to 60% of itself, and typically moves a centre by 0.1 eV, or by 0.3 for an early metal's d and 0.7 for a metal's p."}, "notes": ["Our DFT code projects the states on free atoms' orbitals, made orthogonal by Löwdin's method, and our own script averages over energy, so counts and shares are approximate.", "A shell's centre is the mean energy of the middle 80% of its filled states, over all its element's atoms, and its marks are the means around their 10% and 90% points. Its count includes its share of the bonds, so a formally empty shell has one too.", "Energies are from the Fermi level, and states are counted down to −17 eV. A shell may have gaps between its marks, so its centre is a mean and needn't be a level. Weight in a distant band can pull a mark far out, and the centre too.", "Densities of states are of both spins, and are converged to about 5%, except beside narrow peaks and in dips. Those at the Fermi level are averaged over about 0.1 eV, so beside a steep edge they take in its tail.", "The rest of the states lies in shells that aren't named, such as most elements' outer s, or in no orbital, as between the atoms. Most metals' empty p shells aren't projected on, so their neighbours' counts and shares take in part of that weight."], "caution": "The crystal's structure or ground state is in some doubt; see the notes after the results.", "structure": {"cell": {"a": 3.974, "b": 8.185, "c": 11.936}, "sites": [["Ti", "2a", 0, 0, 0], ["Ti", "4i", 0, 0, 0.3334], ["Ti", "4j", 0.5, 0, 0.1669], ["Nb", "2d", 0.5, 0, 0.5], ["Al", "4h", 0, 0.2514, 0.5], ["Al", "8l", 0, 0.2493, 0.1675]], "relaxed_in": "r²SCAN", "starting_structure": "a guess, made by putting other elements into another crystal's structure, and relaxing or resizing it with learned potentials"}, "values": {"filled_shells": {"Ti 3d": {"electrons_per_atom": 3.0, "centre_eV": -1.41, "lower_mark_eV": -3.9, "upper_mark_eV": -0.2}, "Nb 4d": {"electrons_per_atom": 4.5, "centre_eV": -2.01, "lower_mark_eV": -4.7, "upper_mark_eV": -0.5}, "Al 3p": {"electrons_per_atom": 2.4, "centre_eV": -3.05, "lower_mark_eV": -6.6, "upper_mark_eV": -0.9}}, "states_at_the_fermi_level_per_eV_per_atom": 0.57, "mean_states_per_eV_per_atom_in_ranges_from_the_fermi_level": {"−1.5 to 0 eV": 0.74, "−0.3 to 0 eV": 0.72, "0 to 0.3 eV": 0.54, "0 to 1.5 eV": 0.66}, "shares_at_the_fermi_level_percent": {"Ti 3d": 73, "Al 3p": 12, "Nb 4d": 7, "the rest": 8}, "states_at_the_fermi_level_per_eV_per_atom_of_its_element": {"Ti 3d": 0.99, "Nb 4d": 0.5, "Al 3p": 0.14}}, "ground_state": {"method": "r²SCAN", "program": "our DFT code", "energy_above_hull_meV_per_atom": 0, "magnetic_order": "ferrimagnetic", "kind_of_order_is_decided_in_this_method": false}, "notes_on_the_results": {"notes": ["Within 1.5 eV of the Fermi level the density of states, per eV and atom and averaged over about 0.1 eV, is highest (1.01) at the upper end of that range. Within 1.5 eV of the Fermi level it is lowest (0.51) at +0.10 eV.", "The remaining notes are on the crystal's structure and ground state.", "The magnetic order is undecided, since the lowest states are too close to rank with confidence. Only some starts reach its moments, and DFT often gives such a metal moments that the real one lacks, so this one's may not be real."]}, "run_times": {"this_property": ["Our DFT code, r²SCAN single point with density of states (12 atoms, 10×10×10 k-mesh, 18×18×18 k-mesh for the density of states, spin-polarised): 2.6 min on 16 vCPUs (AMD EPYC)."]}}